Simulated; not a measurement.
{"film": "amorphous In₂O₃ (in cells of 150 atoms)", "atoms_in_a_cell": {"In": 60, "O": 90}, "method": "Plane-wave PAW calculations in our DFT code, on periodic amorphous cells of 52 to 72 metal atoms, which a learned potential quenched and r²SCAN relaxed. The other methods are single points there, and the nuclei are at rest. DD-PBE0 has 1/ε∞ of exact exchange, and HISS is a double range-separated hybrid. DD-RSH-CAM has Thomas and Fermi's range here, counting any filled outer d shells, which isn't fitted to ε(q) as the published method's is. In the gaps that share is 0.238 and that range 1.28 Å⁻¹, while for ε∞ DD-PBE0's share is 1.11 over r²SCAN's ε∞ of the cell. The structures are from the one k-point (¼, ¼, ¼), and the levels and masses from a 2×2×2 mesh that includes Γ. Permittivities are by perturbation theory, with the field on a shifted 2×2×2 mesh in r²SCAN, and at that one k-point in DD-PBE0, which lowered a hybrid's ε∞ by 1% in a cell of InGaZnO₄. The middle of the smooth cutoff is at 540 eV, or 510 in the hybrids and 570 in TASK, and the ageing's trials were at 330.", "film's_making": "The film is modelled by 6 cubic and periodic cells of 150 atoms, with no surface and no hydrogen of their own. They're fully oxidised (In at +3), so no cation dopes them, and they have no carriers. A learned potential cooled each from a melt, at 30 K/ps from 1,900 to 700 K, at no pressure. 6 more of this film's cells were dropped for beginning to crystallise. r²SCAN relaxed the cells to zero pressure, though a cube keeps a shear stress, mostly of 1 to 2 GPa, and aged them: it put a vacancy (neutral, and +2) or a proton at each O, or a hydride beside each metal atom, relaxed, undid that and relaxed again, and kept forms that were over 0.04 eV lower with no O–O or metal–metal bond. A wider search can still find lower ones. A sputtered or ALD film isn't made so, and its structure may differ.", "definitions": "The gap is from the highest filled level to the lowest empty one. The former is a localised tail state, so it isn't a Tauc gap. An edge's zero is the electrostatic potential within 0.5 Å of the O nuclei, less the free atom's, as a mean. It depends on the PAW datasets, so only changes between films in one method mean anything. Those aren't band offsets, since the zero moves with O's neighbours, as a core level does. The mass is the mean of three at the conduction band's minimum, with no carriers. The ions' part is harmonic and at fixed strain, and one soft mode can raise it greatly, so a film's is its cells' median. A metal atom is bonded to each O within 2.65 Å for In. The number of atoms that a state is spread over is the inverse of the sum of their shares' squares. Bragg strength is the mean of the three largest |⟨exp(ik·r)⟩|², and crystal-like atoms are counted by Steinhardt's q₆, each for the more ordered of the cations and the anions. A cell that passed 0.35 or 25% was dropped.", "known_errors": "The following tests are of the same methods in amorphous In–Ga–Zn oxides, and not in this film. In one cell of InGaZnO₄, Γ alone gave gaps within 0.05 eV (1.1%) of this mesh's in r²SCAN, TASK, HSE06, PBE0, DD-RSH-CAM and G₀W₀, and finer meshes raised r²SCAN's ε∞ by 0.4%. G₀W₀'s gap there, at Γ, was 21% wider from HSE06 than from r²SCAN. Before any ageing, eight cells of InGaZnO₄ that were three times as large had mean gaps at Γ 11 ± 4% narrower in r²SCAN and 7 ± 2% in HSE06 than eight of 168 atoms (with standard errors). So the gap isn't converged in size, probably since a larger cell holds a deeper tail state. In r²SCAN those cells were 1.3 ± 0.8% denser, and their mean bonds 0.1 to 0.2% longer. For ten cells drawn at random across the films, r²SCAN in VASP (at 600 eV, with its own PAW datasets) gave gaps at Γ 1.2 to 2.7% narrower than our DFT code's, and pressures of 0.8 to 1.1 GPa, which our DFT code's stiffnesses turn into 0.8 to 1.2% more volume. With harder datasets, at 750 eV and Γ alone, one of them had −0.6 GPa.", "lab_check": "Measured amorphous oxides with Sn, Si or Mg were compared with the nearest of our films, or with a mean of two. Films with W, Al, Hf or any other added cation weren't checked, nor were any masses, edges or permittivities. Four densities, of In–Si and In–Sn oxides, were 7.2% off in r²SCAN (root mean square), and their changes by 60% of the measured ones, which misses our bars of 5 and 50%. In–Si's three were 5 to 9% too high and In–Sn's 4% too low, but they were measured in different ways. With no bar set, ours were 16 and 21% denser than an ALD Sn–Zn oxide and SnO₂ from solution. The peaks of nine In–O, Sn–O and Zn–O bond lengths were 0.8% off (root mean square), within our bar of 2%. Against six measured gaps of oxides with Sn or Mg, HSE06's were 17 to 45% too narrow (31% on average), which misses our bar of 15%, r²SCAN's 63% and TASK's 36%, while DD-RSH-CAM's were on average 18% too wide. HISS's and DD-PBE0's were 12 and 15% off, either way (root mean squares). No method gave the changes from film to film better than guessing none, though the papers' ways of reading a gap differ by about as much as their films do. A measured gap is an extrapolated onset, which leaves out the tail states that set these.", "cell": 1, "structure_in_r²SCAN": {"cube's_side_Å": 12.4864, "positions_Å": ["In 1.006 0.113 6.588", "In 9.000 4.172 3.731", "In 2.315 9.615 5.723", "In 0.252 10.602 11.189", "In 2.598 3.222 5.945", "In 10.664 0.775 4.238", "In 8.457 5.534 10.806", "In 1.562 1.033 3.648", "In 5.624 8.712 1.917", "In 5.143 2.146 1.130", "In 5.978 2.602 4.377", "In 8.283 4.326 7.151", "In 6.123 7.729 11.408", "In 5.860 9.653 5.627", "In 8.863 7.162 1.191", "In 2.382 6.756 10.166", "In 3.362 6.868 4.168", "In 8.262 3.079 0.220", "In 2.707 6.609 0.930", "In 12.146 9.178 8.290", "In 7.229 7.189 8.351", "In 11.112 4.876 0.338", "In 11.041 6.072 8.851", "In 5.324 2.616 7.571", "In 12.440 7.346 2.686", "In 11.781 1.662 0.891", "In 12.340 4.323 3.654", "In 4.509 1.105 10.324", "In 7.643 1.552 9.564", "In 10.621 6.686 5.277", "In 3.425 9.527 11.958", "In 9.833 12.151 11.405", "In 10.511 3.123 10.066", "In 0.584 1.112 10.275", "In 2.929 3.918 2.621", "In 8.987 9.456 6.690", "In 4.427 5.655 6.926", "In 1.751 3.815 12.028", "In 7.139 6.745 4.829", "In 5.016 4.235 11.003", "In 2.552 0.376 0.537", "In 7.940 0.650 2.242", "In 1.832 9.939 2.286", "In 6.986 10.684 9.125", "In 4.359 12.318 6.355", "In 6.000 5.404 1.877", "In 2.729 11.458 9.062", "In 6.544 11.530 12.356", "In 12.370 7.721 11.913", "In 11.572 9.825 4.781", "In 4.708 11.729 2.685", "In 11.492 2.905 6.433", "In 8.001 0.624 6.214", "In 9.592 9.144 10.555", "In 8.316 10.064 3.612", "In 4.327 8.861 8.319", "In 0.840 6.604 6.579", "In 1.675 4.020 8.811", "In 10.435 12.222 8.187", "In 10.673 10.498 1.657", "O 1.182 1.846 12.384", "O 7.539 2.428 7.678", "O 9.764 1.127 9.872", "O 0.976 2.930 7.207", "O 11.114 6.936 0.905", "O 8.207 12.155 8.160", "O 4.030 2.445 11.825", "O 11.203 9.640 12.245", "O 10.850 5.799 3.281", "O 7.757 10.792 5.553", "O 0.766 10.971 5.187", "O 8.364 3.363 10.586", "O 1.833 10.856 0.120", "O 5.839 1.123 2.883", "O 7.680 3.425 5.160", "O 2.648 11.254 7.050", "O 4.061 0.847 8.262", "O 6.615 8.681 3.782", "O 12.467 1.254 5.224", "O 1.518 8.583 10.899", "O 8.485 7.616 11.456", "O 5.662 9.590 12.292", "O 4.116 8.578 6.238", "O 0.805 10.709 9.228", "O 3.885 10.082 9.980", "O 7.216 1.131 0.267", "O 8.575 0.726 4.182", "O 3.879 7.416 11.763", "O 3.289 4.635 0.717", "O 6.220 3.925 0.334", "O 2.567 5.674 5.804", "O 12.173 0.712 2.620", "O 12.087 5.031 5.731", "O 4.585 11.051 4.665", "O 10.464 2.777 12.258", "O 10.667 10.867 9.848", "O 0.796 5.921 8.701", "O 5.490 10.630 7.569", "O 11.232 7.374 7.249", "O 3.903 9.826 1.702", "O 8.852 5.700 5.611", "O 12.403 7.762 4.772", "O 1.011 5.866 11.938", "O 12.404 0.633 8.331", "O 10.685 5.166 10.719", "O 9.690 8.641 4.888", "O 4.663 3.468 5.712", "O 2.721 1.058 5.515", "O 10.915 10.386 6.964", "O 10.246 11.146 3.705", "O 8.847 5.950 8.741", "O 8.493 2.767 2.233", "O 11.922 0.068 11.698", "O 7.785 5.835 2.993", "O 10.716 3.054 4.342", "O 5.162 6.233 4.998", "O 7.212 8.126 6.457", "O 2.476 11.923 2.619", "O 6.860 11.115 2.112", "O 0.295 3.169 10.208", "O 1.305 8.102 1.185", "O 5.037 3.801 2.833", "O 5.732 2.719 9.668", "O 4.401 6.862 2.271", "O 2.514 0.325 10.613", "O 12.243 9.571 2.687", "O 6.436 5.405 7.501", "O 6.347 5.819 10.566", "O 1.615 3.212 4.057", "O 11.336 7.986 9.956", "O 6.124 8.579 9.457", "O 6.264 12.423 10.301", "O 8.195 10.785 11.153", "O 6.698 7.187 0.925", "O 4.643 12.441 0.552", "O 1.733 5.829 2.911", "O 10.415 3.875 8.016", "O 1.370 8.521 7.265", "O 8.968 5.165 0.415", "O 2.956 4.655 10.446", "O 9.745 12.316 1.025", "O 3.541 3.886 7.876", "O 12.428 3.776 1.525", "O 3.045 1.896 2.052", "O 9.121 9.073 1.937", "O 5.959 1.087 5.989", "O 8.539 9.118 8.674", "O 2.415 8.674 3.897", "O 3.770 6.888 8.596", "O 10.109 1.038 6.504"], "greatest_shear_stress_from_being_held_cubic_GPa": 2.2}, "network_in_r²SCAN": {"percent_of_atoms_by_their_number_of_bonds": {"In": {"5": 37, "6": 62, "7": 2}, "O": {"3": 24, "4": 74, "5": 1}}, "bonds'_quartiles_Å": {"In–O": [2.12, 2.172, 2.246]}, "percent_of_linked_polyhedra_that_share": {"a corner": 67, "an edge": 32, "a face": 1}, "radius_of_a_cell's_widest_void_to_the_nuclei_Å": 2.2, "Bragg_strength": 0.18, "percent_of_crystal-like_atoms": 4, "mean_Bader_charges_e": {"In": 1.93, "O": -1.29}}, "edge_states_in_HSE06": {"highest_filled": {"atoms_that_it_is_spread_over": 5, "percent_on": {"In": 5, "O": 95}}, "lowest_empty": {"atoms_that_it_is_spread_over": 140, "percent_on": {"In": 48, "O": 52}}}, "warnings_on_these_values": ["permittivities: soft_polar_mode", "DD-PBE0's ε∞: coarse_field_mesh"], "values": {"gap, in eV": {"r²SCAN": 0.84, "TASK": 1.68, "HSE06": 1.78, "HISS": 2.74, "DD-PBE0": 2.35, "DD-RSH-CAM": 3.07}, "valence edge against a reference at the O atoms, in eV": {"r²SCAN": -10.35, "TASK": -10.89, "HSE06": -11.08, "HISS": -12.14, "DD-PBE0": -11.4, "DD-RSH-CAM": -12.15}, "conduction edge against a reference at the O atoms, in eV": {"r²SCAN": -9.52, "TASK": -9.21, "HSE06": -9.3, "HISS": -9.4, "DD-PBE0": -9.05, "DD-RSH-CAM": -9.08}, "electron's effective mass, in m₀": {"r²SCAN": 0.174, "TASK": 0.221, "HSE06": 0.198}, "optical permittivity ε∞": {"r²SCAN": 4.73, "DD-PBE0": 4.27}, "ions' part of the static permittivity": {"r²SCAN": 13.4}, "density, in g/cm³": {"r²SCAN": 7.1}, "mean In–O bond, in Å": {"r²SCAN": 2.192}, "mean number of bonds of In": {"r²SCAN": 5.65}, "mean number of bonds of O": {"r²SCAN": 3.77}}, "ageing_in_r²SCAN": {"trials": 330, "distinct_lower_forms_found,_summed_over_their_rounds": 0, "lower_forms_taken": 0, "each_cell's_fall_in_energy_eV": [0.0], "like_trials_afterwards_at_random_sites": 24, "falls_of_over_0.04_eV_in_those": []}, "note_on_the_runs": "A run of the ageing, or of its test, holds up to about 50 relaxations, of which only the longest gives the steps and atoms below. A figure in a warning there is one run's.", "run_times": ["anneals by molecular dynamics, and relaxations with a learned potential, and not DFT, 3 runs (150 atoms): 84 to 681 s each on one shared H100.", "r²SCAN relaxation of the atoms and the volume, in our DFT code (150 atoms): 46 s on 16 vCPUs (AMD EPYC).", "rough r²SCAN relaxations that age the cell, in our DFT code, 110 runs (149 to 151 atoms): 219 to 1,341 s each on 8 vCPUs (AMD EPYC, AMD EPYC 9755, Intel Xeon).", "permittivities by perturbation theory, in r²SCAN and then DD-PBE0, in our DFT code (150 atoms): 72 s on one H100.", "single points in r²SCAN, TASK, HSE06, HISS, DD-PBE0, DD-RSH-CAM, with the search for lower states, in our DFT code (150 atoms): 152 s on one H100.", "effective masses by perturbation theory, in r²SCAN, TASK and HSE06, in our DFT code (150 atoms): 20 s on one H100.", "r²SCAN relaxations that test the cell's ageing, in our DFT code (149 atoms): 2,049 s on 16 vCPUs (AMD EPYC)."]}